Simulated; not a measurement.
{"reaction": "GeCl2(OCH3)2 + CH3OH → GeCl(OCH3)3 + HCl", "what": "Protolysis in the gas: the CH3O of CH3OH takes the place of Cl on Ge, and that leaves with its H.", "about": "One reaction of two uncharged molecules in the gas. The first is a precursor for atomic layer or chemical vapour deposition, a fragment of one or the product of its earlier exchanges, and the other a co-reactant, etchant, by-product or radical that it may meet. Such reactions run where doses overlap, and are only analogues of those on a surface. The reaction was listed by rule, so the same pair may react faster in another way, and its molecules may never have been made. Each is taken as a monomer, though some, such as BH3 and many of Al's, dimerise. Formulas show which atoms are joined, and no multiple bonds.", "method": {"program": "PySCF 2.15.1, in Gaussian basis sets with density fitting. Elements beyond Kr have scalar-relativistic core potentials, and lighter ones no relativity.", "search": "The learned potential OrbMol-v2 searched each molecule's shapes, conformers and spins. It sought the path from random guesses with the bonds half made, and by drawing the free molecules together, and followed each saddle down on both sides. Isomers of one complex are taken to interconvert freely.", "structures": "The lowest few forms of each molecule and the lowest path's saddles were relaxed in ωB97X-D3(BJ), in def2-TZVP with def2-SVP on C and H. So were that path's intermediates, and the reactants' complex and the deepest one where the potential binds them by over 34 kJ/mol, in one whole spin. That functional also gave the harmonic vibrations (by finite differences), the dipoles, the Mayer bond orders and the Hirshfeld charges, whose free atoms are spherical, spin-restricted Hartree–Fock ones.", "energies": "Single points on those structures in def2-TZVPD, with no counterpoise correction. ωB97M-V is the main method, and each molecule has the spin that is lowest in it. Open shells are unrestricted, and so is a singlet saddle, pair's complex or molecule with a partly filled d shell, where ωB97X-D3(BJ) finds that lower. Those states were tested for stability only in that functional, from which the others start. The d⁰ molecules of Cr, Ru and Os were tested too, unless a doubt says otherwise, but are taken as open shells only where all four functionals prefer that by 8 kJ/mol or more, since exact exchange favours it. Other singlet molecules are restricted and untested. r²SCAN has no exact exchange, and usually puts barriers too low. Spin–orbit coupling is left out, but for the levels of free O, OH and halogen atoms, which are from separate first-order PBE0 runs in our DFT code.", "CCSD(T)": "On restricted Hartree–Fock orbitals with a frozen core, in def2-TZVPP, plus MP2's change on going to def2-QZVPP. It isn't extrapolated to a complete basis. Transition metals' outer s and p shells, and the d shells of Ga to Br and In to I, are correlated in these valence bases with no counterpoise correction, which overbinds their saddles and complexes (by up to 26 kJ/mol, or 39%, in a few tests in MP2).", "thermal_terms": "Ideal gases at 1 bar, of rigid rotors with unscaled harmonic vibrations, each in one conformer. The entropy of modes under about 100 cm⁻¹ is damped by Grimme's formula. All the methods share these terms.", "rates": "Transition-state theory from the free reactants over each saddle, with Eckart's tunnelling. That is in series with their meeting, as hard spheres 5 Å across, and with the products' parting, by detailed balance with such a meeting (or for a single product, with its falling apart at kT/h). They're forward rates, in the limit of high pressure, with any complex in a steady state. An error of 10 kJ/mol changes one eightfold at 300 °C. The shared entropies' error can be tenfold too, and isn't in the spread."}, "known_errors": ["Against measurements on small molecules, ωB97M-V missed three of our five marks. Its reaction enthalpies are off by 7 kJ/mol on average (8%) in 27 cases with no transition metal, which passed, and by 20 (24%) in 14 with one, which missed. Its 16 rates of abstraction are off threefold on average, which passed. Its 12 other rates are off twentyfold, and their changes between like cases by 106%, which missed. The worst are its only two of transition metals: Ti(NMe2)4 with NH3 is ten million times too slow, for no known reason, and Fe(CO)4 with H2, which changes spin, 20,000 times too fast. Its 20 activation energies are off by 7 kJ/mol (42%), which missed. In that order CCSD(T), which lacks that Ti case, is off by 6%, 16%, elevenfold, eightfold and 21%. Four more cases have no calculated rate. Nearly all the rates are of silanes and germanes, and none is of Mo, W, Ru, Rh or Ir, nor of an exchange between centres, a silylation, an addition to an oxo or a transfer of O.", "In 47 random cases with a rate, most of them small, a separate search from other random starts gave one over ten times higher in 1 (2%), by 300,000 times, and over ten times lower in 2.", "DFT refines only the potential's lowest saddle for a stage, unless that fails. "], "molecules": {"GeCl2(OCH3)2": {"spin": "singlet", "reacting_bonds": ["Ge–Cl 2.13 Å, order 1.07"], "charges_e": ["Ge +0.54"], "dipole_D": 0.48, "symmetry_number": 2}, "CH3OH": {"spin": "singlet", "reacting_bonds": ["H–O 0.96 Å, order 0.98"], "dipole_D": 1.78, "symmetry_number": 1}, "GeCl(OCH3)3": {"spin": "singlet", "reacting_bonds": ["Ge–O 1.74 Å, order 1.11"], "charges_e": ["Ge +0.59"], "dipole_D": 0.4, "symmetry_number": 3}, "HCl": {"spin": "singlet", "reacting_bonds": ["H–Cl 1.28 Å, order 0.99"], "dipole_D": 1.26, "symmetry_number": 1}}, "reaction_enthalpy_at_298_K_kJ_mol": {"ωB97M-V": 23.0, "PW6B95-D3(BJ)": 27.0, "PBE0-D3(BJ)": 29.3, "r²SCAN-D4": 24.2, "CCSD(T)": 17.7, "range": "11.6 kJ/mol, 48% of their mean size", "signs": "agree"}, "of_which_zero_point_kJ_mol": -9.8, "reaction_entropy_at_298_K_J_mol_K": -16.4, "ωB97M-V_reaction_free_energy_at_1_bar_kJ_mol": {"100 °C": 29.5, "200 °C": 31.7, "300 °C": 33.9, "400 °C": 36.0}, "paths": [{"whole_spin": "singlet", "tries": 184, "path": "The lowest found. A lower one may exist.", "stages": [{"saddle_between": "the reactants' complex and the products' complex, by descents on the potential, whose saddle is like this one", "imaginary_mode_cm-1": "190i", "enthalpy_over_the_free_reactants_at_298_K_kJ_mol": {"ωB97M-V": 50.9, "PW6B95-D3(BJ)": 55.1, "PBE0-D3(BJ)": 50.1, "r²SCAN-D4": 40.6, "CCSD(T)": 53.7, "range": "14.5 kJ/mol, 29% of their mean size", "signs": "agree"}, "of_which_zero_point_kJ_mol": -0.4, "entropy_at_298_K_J_mol_K": -172.3, "parting": ["Ge–Cl 2.82 Å, order 0.37", "H–O 1.10 Å, order 0.59"], "forming": ["Ge–O 1.87 Å, order 0.73", "H–Cl 1.66 Å, order 0.41"], "charge_on_the_first_reactants_atoms_e": -0.19, "structure_Å": "C 0.00 0.00 0.00; H -0.55 -0.71 -0.64; H 0.84 0.43 -0.58; H -0.68 0.82 0.29; O 0.46 -0.62 1.19; Ge 1.60 -1.96 1.06; Cl 3.38 -1.10 0.28; Cl 3.24 -4.07 1.95; O 0.77 -3.11 0.06; C 1.41 -4.15 -0.68; H 1.53 -5.05 -0.06; H 2.41 -3.84 -1.04; H 0.76 -4.36 -1.54; C 1.97 -1.07 3.76; H 1.24 -0.27 3.56; H 1.90 -1.41 4.80; H 2.99 -0.71 3.54; O 1.64 -2.19 2.91; H 2.36 -3.02 2.90"}]}], "rates": {"°C": [100, 200, 300, 400], "log10_rate_constant_cm3_per_molecule_and_s": {"ωB97M-V": [-22.6, -20.9, -19.8, -19.0], "PW6B95-D3(BJ)": [-23.2, -21.4, -20.2, -19.3], "PBE0-D3(BJ)": [-22.5, -20.8, -19.7, -18.9], "r²SCAN-D4": [-21.1, -19.8, -18.9, -18.2], "CCSD(T)": [-23.0, -21.2, -20.1, -19.2], "range": [2.1, 1.6, 1.3, 1.1]}, "ωB97M-V_log10_chance_per_collision": [-13.2, -11.6, -10.5, -9.7], "ωB97M-V_limited_at_300_°C_by": "a saddle", "ωB97M-V_tunnelling_factor_at_the_highest_saddle": [1.0, 1.0, 1.0, 1.0]}, "run_times": ["search over shapes, conformers and spins, with the learned potential OrbMol-v2, 4 runs (2 to 17 atoms): 10 to 56 s each on 4 vCPUs (AMD EPYC).", "ωB97X-D3(BJ) relaxations and vibrations, and single points in four functionals, in PySCF, 2 runs (13 to 17 atoms): 833 to 2,130 s each on 8 vCPUs (AMD EPYC, Intel Xeon).", "ωB97X-D3(BJ) relaxations and vibrations, and single points in four functionals, in PySCF, 2 runs (2 to 6 atoms): 8 to 31 s each on 4 vCPUs (AMD EPYC).", "search for a reaction's path, with the learned potential OrbMol-v2, 2 runs (19 atoms): 601 to 612 s each on 16 vCPUs (AMD EPYC).", "ωB97X-D3(BJ) saddle search and vibrations, and single points in four functionals, in PySCF (19 atoms): 1,067 s on 16 vCPUs (Intel Xeon).", "CCSD(T) in a triple-zeta basis, and MP2 in that and a quadruple-zeta one, in PySCF, 2 runs (17 to 19 atoms): 4,838 to 5,236 s each on 32 vCPUs (AMD EPYC, Intel Xeon).", "CCSD(T) in a triple-zeta basis, and MP2 in that and a quadruple-zeta one, in PySCF (13 atoms): 2,444 s on 16 vCPUs (AMD EPYC).", "CCSD(T) in a triple-zeta basis, and MP2 in that and a quadruple-zeta one, in PySCF, 2 runs (2 to 6 atoms): 4 to 21 s each on 4 vCPUs (AMD EPYC)."]}